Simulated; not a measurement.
{"formula": "Ag4MnGe2S7", "space_group": "Cc", "property": "surface energy and band edges", "of": {"face": "(1 1 0)", "terminations": ["Ge, with MnS at 0.41 Å beneath it as cut", "AgS, with S at 0.17 Å beneath it as cut"]}, "method": {"name": "r²SCAN on a slab", "program": "dft"}, "notes": ["The cut breaks 7.1 Ag–S (2.50 to 2.68 Å), 2.0 Mn–S (2.39 to 2.42 Å) and 1.0 Ge–S (2.22 Å) bonds per nm², for the two new faces together.", "The slab's two sides differ, so its energy and stress are their means, and any pair of numbers is in the order of the terminations.", "The slab is bare and stoichiometric. A learned potential (PET-OMat) chose its cut.", "The remaining notes are on the crystal's structure and ground state.", "r²SCAN can choose the wrong magnetic order, or give one to a crystal that really has none."], "caution": "Some of these results are doubtful; see the notes after them.", "values": {"mean_surface_energy_J_per_m2": null, "ionisation_energy_eV": null, "electron_affinity_eV": null}, "structure": {"cell": {"a": 17.499, "b": 6.776, "c": 10.463, "beta": 93.29}, "sites": [["Ag", "4a", 0, 0.1222, 0], ["Ag", "4a", 0.0596, 0.3164, 0.3444], ["Ag", "4a", 0.2143, 0.3017, 0.0687], ["Ag", "4a", 0.2771, 0.1676, 0.4489], ["Mn", "4a", 0.4307, 0.1805, 0.1574], ["Ge", "4a", 0.1408, 0.1731, 0.7396], ["Ge", "4a", 0.3533, 0.3265, 0.7943], ["S", "4a", 0.0495, 0.2073, 0.582], ["S", "4a", 0.1042, 0.3332, 0.9072], ["S", "4a", 0.1745, 0.135, 0.2705], ["S", "4a", 0.245, 0.3348, 0.6575], ["S", "4a", 0.3353, 0.1785, 0.9788], ["S", "4a", 0.3846, 0.3615, 0.3368], ["S", "4a", 0.4443, 0.1753, 0.6916]], "relaxed_in": "r²SCAN", "starting_structure": "a guess, made by putting other elements into another crystal's structure, and relaxing or resizing it with learned potentials", "slab": {"atoms": 112, "thickness_A": 25.3, "surface_cell": {"a": 9.38, "b": 10.46, "gamma": 93.1}}}, "ground_state": {"method": "r²SCAN", "program": "dft", "energy_above_hull_meV_per_atom": 1, "magnetic_order": "antiferromagnetic"}, "notes_on_the_results": {"notes": ["As cut, the slab has an electric field inside, from a polar cut or from charge that passes between its sides, and it wasn't relaxed. Another termination of this face needn't have one. Such a field tilts a slab's levels, and makes its energy depend on its thickness. So its figures are unreliable, and none is given as a value.", "The remaining notes are on the crystal's structure and ground state.", "Without a U, the gap in r²SCAN of a compound with moments on an open d shell can be several times too narrow."], "on_the_method": {"known_error": "None applies, since it gives no value."}}, "run_times": {"this_property": ["The learned potential PET-OMat, first guess at the structure, which DFT may not use (56 atoms): 11 s on 4 vCPUs (AMD EPYC).", "The learned potential PET-OMat, screening and relaxations of candidate slabs, 8 runs: from 8 s (at most 96 atoms) to 12 min (at most 173 atoms, 12 faces) on 16 vCPUs (AMD EPYC), summing to 23 min.", "r²SCAN single point, 25 runs (spin-polarised): from 36 s (56 atoms, 12 k-points) to 13 min (56 atoms, 160 k-points) on 16 vCPUs, summing to 1.9 h.", "r²SCAN single point, 8 runs (spin-polarised): from 12 min (168 atoms, 16 k-points, cell with vacuum) to 54 min (168 atoms, 24 k-points, cell with vacuum) on 32 vCPUs, summing to 3.4 h.", "r²SCAN relaxation in a fixed cell, 4 runs (spin-polarised, cell with vacuum): from 2.6 min (56 atoms, 4 k-points, 6 steps) to 5.6 min (112 atoms, 2 k-points, 6 steps) on 16 vCPUs, summing to 17 min.", "r²SCAN single point with band energies, 3 runs (spin-polarised): from 59 s (56 atoms, 8 k-points, bands at 1 k-point) to 16 min (168 atoms, 4 k-points, bands at 14 k-points, cell with vacuum) on 16 vCPUs, summing to 29 min.", "HSE06 single point with band energies (56 atoms, 4 k-points, bands at 1 k-point, spin-polarised): 1.9 min on 32 vCPUs (AMD EPYC).", "HSE06 single point, 2 runs (spin-polarised, cell with vacuum): 6.5 min (112 atoms, 1 k-point) and 11 min (56 atoms, 4 k-points) on 16 vCPUs (Intel Xeon).", "Together these used 164 vCPU-hours.", "These runs were for 10 cuts of its faces together."]}}